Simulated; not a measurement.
{"property": "nucleation of a metal on a surface: a small cluster, flat against heaped", "metal": "Pt", "atoms": 2, "substrate": "Ta(110)", "series": ["Pt clusters on Ta(110), by the number of atoms", "Clusters of 2 atoms on Ta(110), by the metal", "Clusters of 2 Pt atoms, by the substrate"], "slab": "The slab was cut from the bulk crystal, and its lowest 48 atoms are held. Its cell has 96 atoms.", "method": "Plane-wave PAW DFT, with a dipole correction, a 3×3 k-mesh and 0.15 eV of Gaussian smearing, from which the energies are extrapolated to none. r²SCAN+rVV10 (cutoff 570 eV) chose the structures. RPBE (420 eV) and PBEsol (420 eV) relaxed those again wherever they give a value, with no wider search. Each of these has its own lattice constant. In the DFT code each final energy had a search for lower electronic states with collinear spins, which doesn't try every magnetic order. There is no spin–orbit, zero-point or thermal term, and no vibrations were calculated. The free atom is in each method's lowest state, which needn't be the real atom's.", "search": "The learned potentials PET-MAD-S v1.6.0 and PET-OMat-S v1.0.0 (with D3) relaxed 200 random, grown and altered starts, and any that split or came within 4.3 Å of its periodic image was dropped. r²SCAN+rVV10 at 450 eV on a 2×2 k-mesh shifted off Γ began to relax 8 of their low structures, and went on with 5, of which 1 had the full settings. A potential also chose some of the relaxations' steps, but every structure here ends on DFT's own forces (at most 0.06 eV/Å, or 0.08 in the other relaxed methods).", "definitions": "A cluster is heaped if an atom sits on top of others, or stands over 1.2 Å above one and clearly further from the slab, so an upright one counts. Any other is called flat, and can be tilted, puckered or even three-dimensional. Either may be a saddle. One under which a bond of the slab has parted counts apart, as reacted. Reactions, alloying and defects weren't searched for. But for their difference, the energies are of the lower of flat and heaped, and a positive binding is a gain.", "known_errors": "This method missed our own marks against measurements. In r²SCAN+rVV10, dimers' binding on metals had a median error of 47% (0.09 eV; always guessing the measured median gives 34%), too strong in 6 of 14, with the right sign in 10 of 11 changes over 0.1 eV. Lone atoms' binding, nearly all on metals, had a median error of 26% (0.53 eV; always guessing the measured median gives 15%), too strong in 21 of 26, with the right sign in 48 of 62 changes over 0.1 eV. Whether the flat cluster of six is the lower gave the observed wetting in 50 of 59 pairs, and wrongly said 'wets' in 9 and 'does not wet' in 0, while guessing that metals alone are wetted gets 50. No nitride, silica or passivated face was among these. A search of twice the effort from another seed, on 25 random pairs of this sort, ended over 0.1 eV lower for 8 of 129 structures and as much higher for 1 (by at most 1.2 eV, or 11% of that one's binding against free atoms). It found 6 forms that the first hadn't, and missed 3. With a denser mesh (and a metal one layer thicker) or a wider sheet, the binding per atom of 12 clusters of four against free atoms moved by at most 0.09 eV (2%). Heaped less flat moved by at most 0.11 eV (10% of its mean size), but for one case whose new search missed the lowest heap, by 2.0 eV.", "doubts": ["Some of these results are doubtful; see the notes after them."], "energies_eV": {"binding per atom, against lone adatoms": {"r²SCAN+rVV10": -0.06, "RPBE": -0.09, "PBEsol": -0.04}, "binding of the last atom, against a lone adatom": {"r²SCAN+rVV10": -0.13, "RPBE": -0.18, "PBEsol": -0.08}, "energy per atom over the bulk metal": {"r²SCAN+rVV10": -1.4, "RPBE": -1.6, "PBEsol": -1.21}, "binding per atom, against free atoms": {"r²SCAN+rVV10": 7.51, "RPBE": 6.43, "PBEsol": 7.62}}, "agreement_on_the_sign": {"binding per atom, against lone adatoms": "too close to tell, as a value is within 0.04 eV of zero"}, "forms_not_found": {"heaped": "Of the heaped structures that r²SCAN+rVV10 followed, 3 became flat."}, "structures_in_r²SCAN+rVV10": {"surface_cell_ang": [[11.41, -8.07], [7.61, 10.76]], "flat": {"shape": "a line", "raised_atoms": 0, "distances_between_neighbours_ang": [2.95], "each_atom's_nearest_in_the_slab_ang": ["Ta 2.53, Ta 2.55, Ta 2.86", "Ta 2.53, Ta 2.55, Ta 2.86"], "heights_over_the_clean_slab's_highest_atom_but_H_ang": [1.87, 1.87], "largest_move_of_a_slab_atom_but_H_ang": 0.13, "bader_charge_e": -1.99, "atoms'_Hirshfeld_moments_muB": [0.0, 0.0], "moment_of_the_cell_muB": 0.0, "work_function_eV": 4.82, "binding_within_the_cluster_lifted_off_and_frozen_eV": 1.93, "binding_of_that_frozen_cluster_to_the_slab_eV": 13.09, "distance_to_its_periodic_image_ang": 11.7, "atoms_from_its_middle_ang": ["Pt 1.48 0.03 0.00", "Pt -1.48 -0.03 0.00"], "nearest_slab_atoms_ang": ["Ta 2.46 1.44 -1.86", "Ta -2.47 -1.43 -1.86", "Ta -0.40 1.40 -1.81", "Ta 0.39 -1.40 -1.81", "Ta 3.27 -1.33 -1.76", "Ta -3.28 1.33 -1.76"]}}, "lone_adatom": {"binding_against_the_free_atom_eV": {"r²SCAN+rVV10": 7.58, "RPBE": 6.52, "PBEsol": 7.66}, "in_r²SCAN+rVV10": {"each_atom's_nearest_in_the_slab_ang": ["Ta 2.53, Ta 2.53, Ta 2.88, Ta 2.89"], "heights_over_the_clean_slab's_highest_atom_but_H_ang": [1.84], "largest_move_of_a_slab_atom_but_H_ang": 0.1, "bader_charge_e": -1.06, "atoms'_Hirshfeld_moments_muB": [0.0], "moment_of_the_cell_muB": 0.0, "work_function_eV": 4.88}}, "free_atom's_unpaired_electrons": {"r²SCAN+rVV10": 2.0, "RPBE": 2.0, "PBEsol": 2.0}, "bulk_metal_cohesive_energy_eV": {"r²SCAN+rVV10": 6.11, "RPBE": 4.83, "PBEsol": 6.41}, "clean_slab_in_r²SCAN+rVV10": {"work_function_eV": 4.99}, "notes_on_the_results": {"doubts": ["The program questioned the state or energy of the free atom in PBEsol (fractionally_occupied_shell)."]}, "run_times": ["search for a cluster's structures on the learned potential PET-MAD-S v1.6.0, 2 runs (97 to 98 atoms): 151 to 296 s each on 8 vCPUs (AMD EPYC).", "search for a cluster's structures on the learned potential PET-OMat-S v1.0.0, 2 runs (97 to 98 atoms): 100 to 383 s each on 8 vCPUs (AMD EPYC).", "relaxation of a cluster on the slab, with no result as it ran out of memory, 13 runs: 313 to 988 s each on 8 vCPUs (AMD EPYC, Intel Xeon).", "r²SCAN+rVV10 points of a first look at a cluster (first steps chosen on PET-MAD-S v1.6.0, corrected to them), in the DFT code, 5 runs (98 atoms): 219 to 409 s each on 16 vCPUs (AMD EPYC, Intel Xeon).", "r²SCAN+rVV10 points of a first look at a cluster (first steps chosen on PET-OMat-S v1.0.0, corrected to them), in the DFT code, 2 runs (98 atoms): 212 to 218 s each on 16 vCPUs (AMD EPYC).", "r²SCAN+rVV10 points of a first look at a cluster (first steps chosen on PET-OMat-S v1.0.0, corrected to them), in the DFT code, 4 runs (97 to 98 atoms): 421 to 738 s each on 8 vCPUs (AMD EPYC, Intel Xeon).", "r²SCAN+rVV10 points that relax a cluster (first steps chosen on PET-MAD-S v1.6.0, corrected to them), in the DFT code, 4 runs (98 atoms): 527 to 1,848 s each on 16 vCPUs (AMD EPYC, Intel Xeon).", "r²SCAN+rVV10 points that relax a cluster (first steps chosen on PET-OMat-S v1.0.0, corrected to them), in the DFT code, 2 runs (97 to 98 atoms): 393 to 2,487 s each on 16 vCPUs (Intel Xeon).", "r²SCAN+rVV10 points that relax a cluster, with the search for lower states (first steps chosen on PET-MAD-S v1.6.0, corrected to them), in the DFT code (98 atoms): 4,913 s on 32 vCPUs (Intel Xeon).", "RPBE points that relax a cluster, with the search for lower states (first steps chosen on PET-MAD-S v1.6.0, corrected to them), in the DFT code (98 atoms): 864 s on 32 vCPUs (Intel Xeon).", "PBEsol points that relax a cluster, with the search for lower states (first steps chosen on PET-MAD-S v1.6.0, corrected to them), in the DFT code (98 atoms): 625 s on 32 vCPUs (AMD EPYC).", "r²SCAN+rVV10 single points of a cluster lifted off its slab, with the search for lower states, in the DFT code (2 atoms): 144 s on 8 vCPUs (AMD EPYC).", "r²SCAN+rVV10 relaxation of a bulk metal in the DFT code, 2 runs (1 atoms): 10 to 12 s each on 8 vCPUs (AMD EPYC).", "r²SCAN+rVV10 relaxation of a clean slab (96 atoms): 1,043 s on 32 vCPUs (AMD EPYC).", "test of whether clusters break a slab's bonds, on the learned potential PET-MAD-S v1.6.0 (100 atoms): 125 s on 4 vCPUs (AMD EPYC).", "test of whether clusters break a slab's bonds, on the learned potential PET-OMat-S v1.0.0 (100 atoms): 95 s on 4 vCPUs (AMD EPYC).", "r²SCAN+rVV10 points of a first look at a cluster (first steps chosen on PET-MAD-S v1.6.0, corrected to them), in the DFT code, 2 runs (97 atoms): 358 to 535 s each on 8 vCPUs (AMD EPYC, Intel Xeon).", "r²SCAN+rVV10 points that relax a cluster, with the search for lower states (first steps chosen on PET-OMat-S v1.0.0, corrected to them), in the DFT code (97 atoms): 1,353 s on 32 vCPUs (AMD EPYC).", "RPBE relaxation of a bulk metal in the DFT code, 2 runs (1 atoms): 8 to 9 s each on 8 vCPUs (AMD EPYC).", "RPBE relaxation of a clean slab, 2 runs (96 atoms): 118 to 890 s each on 16 vCPUs (AMD EPYC).", "RPBE points that relax a cluster, with the search for lower states (first steps chosen on PET-OMat-S v1.0.0, corrected to them), in the DFT code (97 atoms): 484 s on 32 vCPUs (Intel Xeon).", "PBEsol relaxation of a bulk metal in the DFT code, 2 runs (1 atoms): 7 to 8 s each on 8 vCPUs (AMD EPYC).", "PBEsol relaxation of a clean slab, 2 runs (96 atoms): 61 to 796 s each on 16 vCPUs (AMD EPYC).", "PBEsol points that relax a cluster, with the search for lower states (first steps chosen on PET-OMat-S v1.0.0, corrected to them), in the DFT code (97 atoms): 281 s on 32 vCPUs (AMD EPYC).", "single point of the clean slab, with no result as it ran out of memory: 907 s on 16 vCPUs (AMD EPYC).", "r²SCAN+rVV10 single point of a clean slab, with the search for lower states, in the DFT code (96 atoms): 1,985 s on 32 vCPUs (AMD EPYC).", "r²SCAN+rVV10 states of a free atom in the DFT code (1 atoms): 323 s on 8 vCPUs (AMD EPYC).", "RPBE single point of a clean slab, with the search for lower states, in the DFT code (96 atoms): 978 s on 16 vCPUs (AMD EPYC).", "RPBE states of a free atom in the DFT code (1 atoms): 24 s on 8 vCPUs (AMD EPYC).", "PBEsol single point of a clean slab, with the search for lower states, in the DFT code (96 atoms): 1,102 s on 16 vCPUs (AMD EPYC).", "PBEsol states of a free atom in the DFT code (1 atoms): 16 s on 8 vCPUs (AMD EPYC)."]}